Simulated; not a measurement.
{"title": "Ar dissolved in Mo₃Si, between its sites and at its vacancies", "series": ["Ar in silicides, at vacancies", "Ar in silicides, between the sites", "Light impurities in Mo₃Si, at Mo vacancies", "Light impurities in Mo₃Si, at Si vacancies", "Light impurities in Mo₃Si, between the sites"], "method": "Plane-wave PAW DFT in VASP 6.6.1, in a neutral periodic cell of the ideal crystal, of fixed size, with no spin–orbit coupling. The supercells have no spin, though PBEsol tested the guest's main structures for a moment. The learned potentials PET-MAD-S 1.6 and PET-OMat-S 1.0 proposed structures and shaped the optimiser's steps, and give none of the values. r²SCAN relaxed them with quicker settings: a coarse 2×2×2 k-mesh, a smearing of 0.2 eV, a cutoff of 400 eV, and softer PAW datasets, some with fewer semicore shells. Those also gave the guest's force constants, by central differences with the host held still. Its final energies are single points at 500 eV, with the recommended or harder datasets, on a 4×4×4 mesh in the coarse mesh's density (Harris's energy), extrapolated from a smearing of 0.1 eV to none. For those each structure was given any symmetry that it had within 0.1 Å, and stretched to those datasets' lattice, which was relaxed at 800 eV. r²SCAN+rVV10, PBEsol and RPBE gave single points at those structures on the coarse mesh, stretched to each one's own lattice (for r²SCAN+rVV10 only to first order, by the pressure), and take r²SCAN's correction for the mesh and its force constants. Each relaxed its own gases and elements.", "search": "Each potential relaxed the guest from starts all over the crystal and within 2.8 Å of each vacancy, and shook the lowest forms. Forms with a neighbour of another element in the vacancy, and the guest at that neighbour's site, were also sought. r²SCAN screened the unlike low ones by single points, and relaxed the likeliest. A lower form can be missed, and the guest meets no other defect or guest. Twenty random cases were searched again, harder and from another seed but with the same potentials. They gave no lower interstitial, and one trap that was 0.04 eV lower. ", "definitions": "A solution energy is that of putting one guest atom in the crystal, in the lowest form found, and is positive where that costs energy. It's static unless it has the zero-point energies, of the guest and the gas alone. At a vacancy the guest may take the empty site or lie beside it, and the removed atom joins its own pure element (body-centred cubic Mo; diamond-cubic Si), so those energies are lower in a crystal that is poor in that element, and the sites are not for one equilibrium. A binding energy is that gained when an interstitial guest meets a vacancy that is already there. A solubility is the guests per host atom in equilibrium with 1 bar of each named gas, for an ideal gas and guests that don't meet. Above about −2 it only says how far the guest's activity must fall for the solution to be dilute, and any compound that the guest forms with the host would cap it. Values at a temperature count the guest's own harmonic vibrations and its equivalent places, but not the host's vibrations, expansion, melting or changes of phase, which can be worth a decade or two. A relaxation volume is the defect's swelling of the crystal at a fixed shape: the rise in the cell's pressure times its volume, over the bulk modulus for an even scaling of the perfect crystal. A free crystal's can differ much where the crystal is anisotropic or its atoms shift under pressure, and a small one even in sign. The strain energy is roughly what the even swelling would release, and hasn't been taken off.", "known_errors": "We found no sound measurement for this sort of guest and host, so these values are unchecked. In tests, a still finer mesh moved solution and binding energies by up to 0.07 eV (6%) in eight cases, harder datasets at 600 eV by up to 0.04 eV (1%) in six, and a self-consistent density moved five solution energies by up to 0.03 eV (1%). Seventeen metals' vacancies were within 3% of a second program's. The fine mesh's own correction can be 0.6 eV (20 to 60%), so the other methods, which borrow it, aren't wholly independent. The cell's size wasn't tested. Relaxation volumes come from the coarse mesh, and were up to 12% off for five interstitials, and probably about 20% for copper's vacancy, though one doubtful test gave 50%.", "doubts": ["Some of these results are doubtful; see the notes after them."], "host": {"name": "Mo₃Si", "structure": "Cr₃Si type (A15)", "space_group": "Pm-3n (223)", "r²SCAN lattice constants, Å": [4.89, 4.89, 4.89], "r²SCAN bulk modulus, under a uniform stretch with no relaxation, GPa": 265, "supercell": "128 sites, about 14 Å or more from their images", "formation energy, eV per atom": {"r²SCAN": -0.33, "r²SCAN+rVV10": -0.34, "PBEsol": -0.37, "RPBE": -0.31}, "r²SCAN mean Bader charges, e": {"Mo": 0.2, "Si": -0.61}}, "forms": {"as an interstitial": {"solution energy, eV": {"from Ar gas": {"static": {"r²SCAN": 13.85, "r²SCAN+rVV10": 13.75, "PBEsol": 13.05, "RPBE": 13.55}, "with zero-point energies": {"r²SCAN": 13.91, "r²SCAN+rVV10": 13.82, "PBEsol": 13.11, "RPBE": 13.61}}}, "agreement": "r²SCAN, r²SCAN+rVV10, PBEsol and RPBE put the static solution energy from Ar gas from 13.05 to 13.85 eV, a spread of 6% of r²SCAN's value.", "log₁₀ of the solubility in this form": {"under Ar": {"100 °C": {"r²SCAN": -194.7, "r²SCAN+rVV10": -193.4, "PBEsol": -183.9, "RPBE": -190.7}, "400 °C": {"r²SCAN": -111.1, "r²SCAN+rVV10": -110.4, "PBEsol": -105.1, "RPBE": -108.9}, "800 °C": {"r²SCAN": -72.4, "r²SCAN+rVV10": -71.9, "PBEsol": -68.6, "RPBE": -71.0}}}, "r²SCAN's lowest form": {"form": "The guest lies 1.73 Å from the nearest site, which is one of Mo.", "guest's nearest atoms' distances, Å": {"Mo": [2.23, 2.23, 2.23], "Si": [2.51, 2.51]}, "guest's Bader charge, e": -0.49, "guest's Bader volume, Å³": 12.3, "quanta of the guest's vibrations, meV": [27, 49, 49], "relaxation volume, Å³": 23.8, "strain energy of the fixed cell, eV": 0.25, "atoms around the guest (x y z from it, Å)": "Mo -1.58 0.00 -1.58; Mo 0.00 -1.58 1.58; Mo 1.58 1.58 0.00; Si 1.45 -1.45 -1.45; Si -1.45 1.45 1.45; Mo 2.46 -1.22 1.22; Mo 1.22 1.22 2.46; Mo -1.22 -2.46 -1.22; Mo -2.46 -1.22 1.22; Mo 1.22 1.22 -2.46; Mo -1.22 2.46 -1.22"}}, "at the Mo vacancy": {"lone vacancy's formation energy, eV": {"r²SCAN": 2.24, "r²SCAN+rVV10": 2.35, "PBEsol": 2.36, "RPBE": 2.07}, "solution energy, with the making of the vacancy, eV": {"from Ar gas": {"static": {"r²SCAN": 9.1, "r²SCAN+rVV10": 8.98, "PBEsol": 8.52, "RPBE": 9.02}, "with zero-point energies": {"r²SCAN": 9.15, "r²SCAN+rVV10": 9.02, "PBEsol": 8.57, "RPBE": 9.06}}}, "binding energy, eV": {"static": {"r²SCAN": 6.99, "r²SCAN+rVV10": 7.13, "PBEsol": 6.89, "RPBE": 6.6}, "with zero-point energies": {"r²SCAN": 7.01, "r²SCAN+rVV10": 7.14, "PBEsol": 6.91, "RPBE": 6.62}}, "agreement": "r²SCAN, r²SCAN+rVV10, PBEsol and RPBE put the static binding energy from 6.60 to 7.13 eV, a spread of 8% of r²SCAN's value.", "log₁₀ of the vacancies per host atom that would trap half of the guests": {"100 °C": {"r²SCAN": -94.9, "r²SCAN+rVV10": -96.6, "PBEsol": -93.5, "RPBE": -89.6}, "400 °C": {"r²SCAN": -52.7, "r²SCAN+rVV10": -53.7, "PBEsol": -52.0, "RPBE": -49.8}, "800 °C": {"r²SCAN": -33.2, "r²SCAN+rVV10": -33.8, "PBEsol": -32.7, "RPBE": -31.4}}, "in r²SCAN": {"form": "The guest is on a site of Mo, 0.0 Å from its centre.", "guest's nearest atoms' distances, Å": {"Mo": [2.39, 2.39, 3.08, 3.08, 3.08, 3.08, 3.08, 3.08, 3.08, 3.08], "Si": [2.82, 2.82, 2.82, 2.82]}, "guest's Bader charge, e": -0.3, "guest's Bader volume, Å³": 13.6, "quanta of the guest's vibrations, meV": [26, 26, 42], "relaxation volume, Å³": 6.6, "strain energy of the fixed cell, eV": 0.02, "atoms around the guest (x y z from it, Å)": "Mo -2.39 0.00 0.00; Mo 2.39 0.00 0.00; Si -1.25 0.00 -2.53; Si 1.25 -2.53 0.00; Si -1.25 0.00 2.53; Si 1.25 2.53 0.00; Mo 1.26 1.23 2.53; Mo -1.26 2.53 1.23; Mo 1.26 -1.23 2.53; Mo -1.26 -2.53 -1.23; Mo -1.26 -2.53 1.23; Mo 1.26 1.23 -2.53; Mo -1.26 2.53 -1.23; Mo 1.26 -1.23 -2.53"}}, "at the Si vacancy": {"lone vacancy's formation energy, eV": {"r²SCAN": 3.72, "r²SCAN+rVV10": 3.86, "PBEsol": 3.92, "RPBE": 3.5}, "solution energy, with the making of the vacancy, eV": {"from Ar gas": {"static": {"r²SCAN": 10.83, "r²SCAN+rVV10": 10.73, "PBEsol": 10.31, "RPBE": 10.69}, "with zero-point energies": {"r²SCAN": 10.85, "r²SCAN+rVV10": 10.75, "PBEsol": 10.33, "RPBE": 10.71}}}, "binding energy, eV": {"static": {"r²SCAN": 6.74, "r²SCAN+rVV10": 6.88, "PBEsol": 6.66, "RPBE": 6.36}, "with zero-point energies": {"r²SCAN": 6.79, "r²SCAN+rVV10": 6.93, "PBEsol": 6.7, "RPBE": 6.41}}, "agreement": "r²SCAN, r²SCAN+rVV10, PBEsol and RPBE put the static binding energy from 6.36 to 6.88 eV, a spread of 8% of r²SCAN's value.", "log₁₀ of the vacancies per host atom that would trap half of the guests": {"100 °C": {"r²SCAN": -92.6, "r²SCAN+rVV10": -94.5, "PBEsol": -91.5, "RPBE": -87.5}, "400 °C": {"r²SCAN": -51.9, "r²SCAN+rVV10": -53.0, "PBEsol": -51.3, "RPBE": -49.1}, "800 °C": {"r²SCAN": -33.1, "r²SCAN+rVV10": -33.8, "PBEsol": -32.7, "RPBE": -31.3}}, "in r²SCAN": {"form": "The guest is on a site of Si, 0.1 Å from its centre.", "guest's nearest atoms' distances, Å": {"Mo": [2.73, 2.77, 2.77, 2.77, 2.78, 2.78, 2.85, 2.85, 2.86, 2.87, 2.87, 2.9]}, "guest's Bader charge, e": -0.33, "guest's Bader volume, Å³": 13.8, "quanta of the guest's vibrations, meV": [11, 15, 15], "relaxation volume, Å³": 7.3, "strain energy of the fixed cell, eV": 0.02, "atoms around the guest (x y z from it, Å)": "Mo 2.46 -1.18 0.00; Mo 2.45 1.30 0.00; Mo -0.09 -2.48 -1.24; Mo -0.09 -2.48 1.24; Mo 1.15 0.06 2.54; Mo 1.15 0.06 -2.54; Mo -1.32 0.06 2.52; Mo -1.32 0.06 -2.52; Mo -2.61 -1.17 0.00; Mo -0.09 2.59 -1.23; Mo -0.09 2.59 1.23; Mo -2.60 1.29 0.00"}}}, "notes_on_the_results": {"doubts": ["The fixed cell holds 0.25 eV of strain with the lowest interstitial, and in a larger one its energy would probably be lower by half of that or more."]}, "run_times": ["a perfect crystal, relaxed in r²SCAN in VASP, 4 runs (1 to 8 atoms): 74 to 553 s each on 32 vCPUs (AMD EPYC, Intel Xeon).", "a perfect crystal, relaxed in PBEsol in VASP, 3 runs (1 to 8 atoms): 35 to 186 s each on 32 vCPUs (AMD EPYC).", "a perfect crystal, relaxed in RPBE in VASP, 3 runs (1 to 8 atoms): 33 to 226 s each on 32 vCPUs (AMD EPYC, Intel Xeon).", "a perfect crystal, relaxed in r²SCAN+rVV10 in VASP, 3 runs (1 to 8 atoms): 50 to 246 s each on 32 vCPUs (AMD EPYC).", "a reference gas, relaxed in r²SCAN in VASP, with its vibrations (1 atoms): 55 s on 16 vCPUs (AMD EPYC).", "a reference gas, relaxed in PBEsol in VASP, with its vibrations (1 atoms): 25 s on 16 vCPUs (Intel Xeon).", "a reference gas, relaxed in RPBE in VASP, with its vibrations (1 atoms): 31 s on 16 vCPUs (AMD EPYC).", "a reference gas, relaxed in r²SCAN+rVV10 in VASP, with its vibrations (1 atoms): 80 s on 16 vCPUs (Intel Xeon).", "single points in r²SCAN and r²SCAN+rVV10 in VASP, with Bader charges by critic2, and r²SCAN's levels on the fine mesh, 7 runs (127 to 129 atoms): 4,302 to 10,928 s each on 32 vCPUs (AMD EPYC, Intel Xeon).", "a PBEsol single point in VASP, on the coarse mesh, 7 runs (127 to 129 atoms): 1,259 to 1,551 s each on 16 vCPUs (AMD EPYC, Intel Xeon).", "a RPBE single point in VASP, on the coarse mesh, 7 runs (127 to 129 atoms): 1,199 to 2,831 s each on 16 vCPUs (AMD EPYC, Intel Xeon).", "a search for forms and paths with the learned potential PET-MAD-S 1.6, which only proposes structures (129 atoms): 1,070 s on 8 vCPUs (AMD EPYC).", "a search for forms and paths with the learned potential PET-OMat-S 1.0, which only proposes structures (129 atoms): 653 s on 8 vCPUs (AMD EPYC).", "the choice of the next runs, with any further paths from the learned potential PET-MAD-S 1.6, 10 runs: 2 to 50 s each on 4 vCPUs (AMD EPYC, Intel Xeon).", "a r²SCAN single point in VASP, to screen a proposed structure, 17 runs (127 to 129 atoms): 1,039 to 2,711 s each on 16 vCPUs (AMD EPYC, Intel Xeon).", "a r²SCAN relaxation in VASP, with the guest's force constants, 5 runs (128 to 129 atoms): 5,652 to 9,615 s each on 32 vCPUs (AMD EPYC).", "a r²SCAN search for a saddle in VASP, with the guest's force constants and a descent to its ends, 6 runs (129 atoms): 3,642 to 8,024 s each on 32 vCPUs (AMD EPYC).", "a r²SCAN search for a saddle in VASP, from an elastic band, with the guest's force constants and a descent to its ends, 3 runs (129 atoms): 12,111 to 29,853 s each on 32 vCPUs (AMD EPYC).", "PBEsol single points in VASP, with and without spin, 4 runs (128 to 129 atoms): 2,251 to 3,302 s each on 16 vCPUs (AMD EPYC, Intel Xeon).", "a search for single sites' forms with the learned potential PET-MAD-S 1.6, which only proposes structures, 2 runs (127 atoms): 333 to 623 s each on 4 vCPUs (AMD EPYC).", "a search for single sites' forms with the learned potential PET-OMat-S 1.0, which only proposes structures, 2 runs (127 atoms): 167 to 230 s each on 4 vCPUs (AMD EPYC).", "a r²SCAN relaxation in VASP, 2 runs (127 atoms): 2,171 to 2,423 s each on 32 vCPUs (AMD EPYC).", "a search for the guest's forms at a vacancy with the learned potential PET-MAD-S 1.6, which only proposes structures, 4 runs (128 atoms): 206 to 292 s each on 8 vCPUs (AMD EPYC, Intel Xeon).", "a search for the guest's forms at a vacancy with the learned potential PET-OMat-S 1.0, which only proposes structures, 2 runs (128 atoms): 107 to 131 s each on 8 vCPUs (Intel Xeon)."]}